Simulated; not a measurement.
{"material": "Pbcn W₂C(010) on F-43m BAs(110)", "family": "metals on semiconductors and insulators", "design": {"substrate": "BAs", "film": "W2C", "fit": 1}, "method": "One abrupt interface between two stoichiometric slabs in vacuum, at 0 K, with the film strained to the substrate. Indices are on the axes of each space group's standard setting. Each crystal was relaxed beforehand in r²SCAN+rVV10 in VASP. The learned potential PET-MAD ranked its faces and endings, and with D3 chose the arrangement, and but for magnetic metals and some other magnets set the film's thinning and inner displacements and each slab's far face, which DFT holds as they are. r²SCAN+rVV10 in our DFT code (PAW, 480 eV, dipole correction) relaxed up to 6 Å on each side of the interface, and the same atoms of each slab alone, for up to three pairs of endings. The values are those of the pair with the highest work of separation less the cost of its two cuts, which is the potential's less what the bare slabs gain in DFT. Band edges are those of the unstrained bulk crystals in HSE06, plus any spin–orbit shift from r²SCAN in VASP, lined up by the atoms' potentials in each slab's middle, and followed to the interface along any field there.", "check_against_measurements": {"summary": "The barriers were compared with published measurements on 249 pairs, whatever face was measured and with a pair's two barriers related by its measured gap, and were 0.45 eV off for electrons and 0.53 for holes (root mean square), with the largest misses on wide gaps. Their differences between two substrates under one metal beat predicting none, though for electrons only narrowly without the gaps of over 5 eV, but those between two metals on one substrate didn't: they were 0.44 eV off against 0.38, though 70% of those measured at 0.2 eV or more had the right sign. The works were compared with those of 62 pairs, mostly from liquid drops on ceramics or glass and then raised by 28% (the median by which the solid metals' calculated surface energies exceed their liquids' measured surface tensions), and were 0.76 J/m² too high on average, most of all on nitrides, SiC and diamond, and their differences were worse than predicting none (1.04 against 0.54 J/m²). The dipole is unchecked. Where two metals' barriers were calculated to differ by 0.65 eV or more, the measured difference was typically a third of that, so a ranking of metals is the calculation's, and may not hold in real contacts. The 25 electron barriers that were calculated at 0.6 eV or less, with 1.5 eV or more for holes, were 0.5 eV too low on average. About a fifth of the library was added after this comparison: most of its magnets, ordered alloys and semimetals, every crystal of over 24 atoms, and those with Pr, Nd or a noble gas. Eleven electron barriers with those metals, seven of them Cr's, were then 0.77 eV off, or 0.43 without Cr on BN, which was 2.2 eV too low. Three more were stopped unfinished.", "properties": {"electron barrier": {"bar": "missed, with an error in a change of substrate of 0.63 eV, against a bar of 0.40 and 1.31 for predicting no change", "least_change_taken_as_resolved": "0.65 eV"}, "hole barrier": {"bar": "missed, with an error in a change of substrate of 0.80 eV, against a bar of 0.40 and 1.71 for predicting no change", "least_change_taken_as_resolved": "0.8 eV"}}, "failed": {"a barrier's change between two metals on one substrate": "an error of 0.44 eV, against a bar of 0.40 and 0.38 for predicting no change", "work of separation": "an error in a change of 1.04 J/m², against a bar of 0.45 and 0.54 for predicting no change"}}, "known_limit": "Against measurements of liquid metals on crystals with a gap, this method's works of separation did worse than predicting no change. They are those of ideal, clean faces, and can be many times the measured ones, above all on diamond, SiC and nitrides. Our DFT code often warns that a k-mesh, which is shifted off Γ, lacks the crystal's symmetry. For 107 bulk crystals with that warning, the HSE06 gaps were within 0.1 eV of VASP's. Its effect on the slabs is untested.", "warnings": ["Nothing tests how far the two crystals would react in time, or whether this interface could be grown. Other faces, endings or oxygen contents can give very different values."], "caution": "Some of these results are doubtful; see the notes after them.", "substrate": {"formula": "BAs", "space_group": "F-43m", "lattice_lengths_A": [4.78, 4.78, 4.78], "face": "(110)", "cells_in_the_ending": 1, "outer_planes_before_relaxing": "BAs, BAs at 1.7 Å", "on_the_relaxed_bare_face": "each element's outermost atom lies at a depth of 0.0 Å for As and 0.5 Å for B", "hse06_gap_eV": 1.75, "r2scan_rvv10_gap_without_spin_orbit_coupling_eV": 1.34, "spin_orbit_coupling_included": true, "bare_ionisation_energy_eV": 5.45, "bare_electron_affinity_eV": 3.69}, "film": {"formula": "W2C", "space_group": "Pbcn", "lattice_lengths_A": [4.705, 6.063, 5.194], "face": "(010)", "cells_in_the_ending": 1, "outer_planes_before_relaxing": "W₂C, W₂C at 1.6 Å", "on_the_relaxed_bare_face": "each element's outermost atom lies at a depth of 0.0 Å for C and 0.3 Å for W", "note": "The lattice lengths are the unstrained crystal's, and the bare levels the strained film's.", "bare_work_function_eV": 4.74}, "fit": "2 cells of W₂C(010) on 3 of BAs(110), with [100] along [001], in 48.5 Å² and 132 atoms; the film is strained by +1.6% and −2.4% in the plane and +0.2% along its normal", "values": {"electron_barrier_eV": 1.61, "hole_barrier_eV": 0.15, "work_of_separation_J_per_m2": 3.82, "shortest_distance_across_A": 1.6, "interface_dipole_eV": -0.56}, "standard_errors": {"electron_barrier_eV": 0.2, "hole_barrier_eV": 0.2, "interface_dipole_eV": 0.2}, "definitions": {"electron_barrier_eV": "The substrate's conduction edge less the Fermi level.", "hole_barrier_eV": "The Fermi level less the substrate's valence edge.", "work_of_separation_J_per_m2": "The energy to part the interface into two relaxed slabs, with the film still strained.", "shortest_distance_across_A": "The shortest distance between an atom of the substrate and one of the film.", "interface_dipole_eV": "How far joining raises the film's levels against the substrate's, from where a common vacuum level puts them.", "standard_errors": "Rough allowances for tied endings, a field in a slab, charge in r²SCAN's bands or a semimetal's gap on the k-mesh. They aren't statistical, and leave out the method's own error."}, "search": ["the learned potential PET-MAD, with D3's dispersion, relaxed 32 placings of 2 pairs of endings, and has a work of separation of 3.80 J/m² for this one", "BAs ends, before relaxing and in one cell of its face, in BAs, BAs at 1.7 Å", "W₂C ends, before relaxing and in one cell of its face, in W₂C, W₂C at 1.6 Å"], "other_endings": ["in the same DFT with W₂C ending in W₂C, W₂C at 1.5 Å, which ranks 0.51 J/m² behind: electron barrier 1.52 eV, hole barrier 0.24 eV, dipole −0.77 eV and work of separation 3.33 J/m², with a bare work function of 4.44 eV for W₂C and C–B nearest across (its joined cell's furthest atom, of B, moved 0.98 Å; less sure, for charge in r²SCAN's own bands and states deep in a bare slab's gap)"], "bonding": "shortest distance across 1.60 Å (C–B, the film's atom first); contacts within 1.17 times their covalent radii and 0.7 Å of both atoms' shortest: C–B 2.1 per nm² at 1.60 Å, W–B 8.3 per nm² at 2.21–2.50 Å, W–As 12.4 per nm² at 2.36–2.76 Å", "structure": {"cell_A": [[0.0, 4.78, 0.0], [-10.141, 0.0, 0.0], [0.0, 0.0, 48.0]], "symbols": "B As B As B As B As B As B As B As B As B As B As B As B As B As B As B As B As B As B As B As B As B As B As B As B As B As B As B As B As B As B As B As B As B As B As B As B As B As B As B As B As B As B As C W W W W C C W W W W C C W W W W C C W W W W C C W W W W C C W W W W C C W W W W C C W W W W C", "substrate_atoms": 84, "positions_from_the_learned_potential_A": [[-5.07, 2.12, 7.2], [-6.76, 1.12, 6.67], [-6.76, 4.78, 8.5], [-5.07, 3.61, 8.51], [-5.07, 2.38, 10.22], [-6.76, 1.19, 10.2], [-6.76, 0.0, 11.89], [-5.07, 3.59, 11.89], [-5.07, 2.39, 13.58], [-6.76, 1.2, 13.58], [-6.76, 0.0, 15.27], [-5.07, 3.59, 15.27], [-5.07, 2.39, 16.96], [-6.76, 1.2, 16.96], [-6.76, 4.78, 18.65], [-5.07, 3.59, 18.65], [-5.07, 2.39, 20.34], [-6.76, 1.2, 20.34], [-6.76, 0.0, 22.03], [-5.07, 3.59, 22.03], [-5.07, 2.39, 23.72], [-6.76, 1.2, 23.72], [-6.78, 4.73, 25.38], [-5.06, 3.58, 25.4], [-5.08, 2.29, 27.0], [-6.76, 1.09, 27.06], [-6.69, 0.01, 28.8], [-5.34, 3.13, 28.78], [-1.69, 2.12, 7.2], [-3.38, 1.12, 6.67], [-3.38, 4.78, 8.5], [-1.69, 3.61, 8.51], [-1.69, 2.38, 10.22], [-3.38, 1.19, 10.2], [-3.38, 0.0, 11.89], [-1.69, 3.59, 11.89], [-1.69, 2.39, 13.58], [-3.38, 1.2, 13.58], [-3.38, 0.0, 15.27], [-1.69, 3.59, 15.27], [-1.69, 2.39, 16.96], [-3.38, 1.2, 16.96], [-3.38, 4.78, 18.65], [-1.69, 3.59, 18.65], [-1.69, 2.39, 20.34], [-3.38, 1.2, 20.34], [-3.38, 0.0, 22.03], [-1.69, 3.59, 22.03], [-1.69, 2.39, 23.72], [-3.38, 1.2, 23.72], [-3.37, 0.0, 25.42], [-1.68, 3.65, 25.34], [-1.67, 2.49, 26.94], [-3.31, 1.24, 27.09], [-2.66, 0.51, 28.93], [-1.7, 3.43, 28.77], [-8.45, 2.12, 7.2], [-0.0, 1.12, 6.67], [-0.0, 4.78, 8.5], [-8.45, 3.61, 8.51], [-8.45, 2.38, 10.22], [-10.14, 1.19, 10.2], [0.0, 0.0, 11.89], [-8.45, 3.59, 11.89], [-8.45, 2.39, 13.58], [0.0, 1.2, 13.58], [0.0, 0.0, 15.27], [-8.45, 3.59, 15.27], [-8.45, 2.39, 16.96], [0.0, 1.2, 16.96], [0.0, 4.78, 18.65], [-8.45, 3.59, 18.65], [-8.45, 2.39, 20.34], [0.0, 1.2, 20.34], [0.0, 0.0, 22.03], [-8.45, 3.59, 22.03], [-8.45, 2.39, 23.72], [0.0, 1.2, 23.72], [-10.14, 0.01, 25.42], [-8.46, 3.56, 25.43], [-8.45, 2.33, 27.14], [-0.06, 1.23, 27.11], [-0.82, 0.53, 28.9], [-8.24, 3.38, 28.93], [-0.82, 0.68, 41.33], [-2.48, 4.44, 41.03], [-4.22, 1.69, 41.03], [-10.1, 4.29, 39.68], [-1.67, 1.84, 39.68], [-3.35, 3.06, 39.69], [-0.82, 3.07, 38.18], [-4.19, 1.84, 38.16], [-2.51, 4.29, 38.16], [-1.66, 1.91, 36.65], [-10.11, 4.22, 36.65], [-3.35, 0.68, 36.61], [-0.82, 0.68, 35.16], [-2.51, 4.23, 35.11], [-4.19, 1.9, 35.1], [-10.11, 4.29, 33.63], [-1.66, 1.84, 33.61], [-3.35, 3.07, 33.57], [-0.81, 3.09, 32.09], [-4.14, 1.88, 32.01], [-2.5, 4.3, 32.09], [-1.62, 1.75, 30.64], [-10.0, 4.28, 30.61], [-3.34, 0.67, 30.36], [-5.89, 0.68, 41.33], [-7.55, 4.44, 41.03], [-9.29, 1.69, 41.03], [-5.03, 4.29, 39.68], [-6.74, 1.84, 39.68], [-8.42, 3.06, 39.69], [-5.89, 3.07, 38.18], [-9.26, 1.84, 38.16], [-7.58, 4.29, 38.16], [-6.73, 1.91, 36.65], [-5.04, 4.22, 36.65], [-8.42, 0.68, 36.61], [-5.88, 0.68, 35.15], [-7.56, 4.22, 35.14], [-9.27, 1.91, 35.14], [-5.04, 4.28, 33.61], [-6.71, 1.84, 33.59], [-8.42, 3.06, 33.62], [-5.88, 3.05, 32.06], [-9.29, 1.81, 32.17], [-7.57, 4.32, 32.19], [-6.78, 1.8, 30.56], [-5.1, 4.45, 30.71], [-8.44, 0.71, 30.62]], "relaxed_positions_A": [[-5.07, 2.12, 7.2], [-6.76, 1.12, 6.67], [-6.76, 4.78, 8.5], [-5.07, 3.61, 8.51], [-5.07, 2.38, 10.22], [-6.76, 1.19, 10.2], [-6.76, 0.0, 11.89], [-5.07, 3.59, 11.89], [-5.07, 2.39, 13.58], [-6.76, 1.2, 13.58], [-6.76, 0.0, 15.27], [-5.07, 3.59, 15.27], [-5.07, 2.39, 16.96], [-6.76, 1.2, 16.96], [-6.76, 4.78, 18.65], [-5.07, 3.59, 18.65], [-5.07, 2.39, 20.34], [-6.76, 1.2, 20.34], [-6.76, 0.0, 22.03], [-5.07, 3.59, 22.03], [-5.07, 2.39, 23.72], [-6.76, 1.2, 23.72], [-6.77, 4.73, 25.39], [-5.06, 3.58, 25.4], [-5.08, 2.29, 27.01], [-6.76, 1.1, 27.07], [-6.7, 0.05, 28.85], [-5.32, 3.14, 28.81], [-1.69, 2.12, 7.2], [-3.38, 1.12, 6.67], [-3.38, 4.78, 8.5], [-1.69, 3.61, 8.51], [-1.69, 2.38, 10.22], [-3.38, 1.19, 10.2], [-3.38, 0.0, 11.89], [-1.69, 3.59, 11.89], [-1.69, 2.39, 13.58], [-3.38, 1.2, 13.58], [-3.38, 0.0, 15.27], [-1.69, 3.59, 15.27], [-1.69, 2.39, 16.96], [-3.38, 1.2, 16.96], [-3.38, 4.78, 18.65], [-1.69, 3.59, 18.65], [-1.69, 2.39, 20.34], [-3.38, 1.2, 20.34], [-3.38, 0.0, 22.03], [-1.69, 3.59, 22.03], [-1.69, 2.39, 23.72], [-3.38, 1.2, 23.72], [-3.37, 0.01, 25.42], [-1.68, 3.64, 25.35], [-1.67, 2.48, 26.96], [-3.32, 1.24, 27.11], [-2.67, 0.51, 28.97], [-1.73, 3.42, 28.79], [-8.45, 2.12, 7.2], [-0.0, 1.12, 6.67], [-0.0, 4.78, 8.5], [-8.45, 3.61, 8.51], [-8.45, 2.38, 10.22], [-10.14, 1.19, 10.2], [0.0, 0.0, 11.89], [-8.45, 3.59, 11.89], [-8.45, 2.39, 13.58], [0.0, 1.2, 13.58], [0.0, 0.0, 15.27], [-8.45, 3.59, 15.27], [-8.45, 2.39, 16.96], [0.0, 1.2, 16.96], [0.0, 4.78, 18.65], [-8.45, 3.59, 18.65], [-8.45, 2.39, 20.34], [0.0, 1.2, 20.34], [0.0, 0.0, 22.03], [-8.45, 3.59, 22.03], [-8.45, 2.39, 23.72], [0.0, 1.2, 23.72], [-10.13, 0.01, 25.43], [-8.46, 3.55, 25.44], [-8.44, 2.35, 27.15], [-0.06, 1.23, 27.12], [-0.82, 0.53, 28.92], [-8.22, 3.38, 28.94], [-0.82, 0.68, 41.38], [-2.48, 4.44, 41.08], [-4.22, 1.69, 41.09], [-10.1, 4.29, 39.73], [-1.67, 1.84, 39.73], [-3.35, 3.06, 39.74], [-0.82, 3.07, 38.23], [-4.19, 1.84, 38.21], [-2.51, 4.29, 38.21], [-1.66, 1.91, 36.7], [-10.11, 4.22, 36.7], [-3.35, 0.67, 36.67], [-0.83, 0.67, 35.21], [-2.52, 4.24, 35.16], [-4.2, 1.88, 35.16], [-10.13, 4.29, 33.65], [-1.67, 1.83, 33.64], [-3.35, 3.05, 33.64], [-0.81, 3.1, 32.11], [-4.16, 1.86, 32.1], [-2.51, 4.28, 32.16], [-1.63, 1.75, 30.69], [-10.0, 4.29, 30.63], [-3.34, 0.64, 30.42], [-5.89, 0.68, 41.38], [-7.55, 4.44, 41.08], [-9.29, 1.69, 41.09], [-5.03, 4.29, 39.73], [-6.74, 1.84, 39.73], [-8.42, 3.06, 39.74], [-5.89, 3.07, 38.23], [-9.26, 1.84, 38.21], [-7.58, 4.29, 38.21], [-6.73, 1.91, 36.7], [-5.04, 4.22, 36.7], [-8.42, 0.67, 36.67], [-5.89, 0.67, 35.2], [-7.57, 4.23, 35.19], [-9.28, 1.89, 35.19], [-5.03, 4.28, 33.65], [-6.72, 1.83, 33.62], [-8.42, 3.05, 33.69], [-5.89, 3.04, 32.09], [-9.3, 1.82, 32.23], [-7.57, 4.3, 32.25], [-6.81, 1.82, 30.6], [-5.13, 4.47, 30.76], [-8.45, 0.72, 30.66]], "largest_force_eV_per_A": 0.046}, "notes_on_the_results": {"warnings": ["Alone, the slab of BAs has states deep in its gap, as a face that isn't fully reconstructed does. Its bare levels, the dipole and the work may therefore be far from a real surface's, and so may the line-up where the crystals hardly bond.", "The Fermi level has reached r²SCAN's own valence band, whose carriers hold it back, so the barriers are less sure. The edges are read just behind the relaxed atoms."]}, "run_times": ["structure search with the learned potential PET-MAD and D3 (132 atoms): 241 s on 16 vCPUs (AMD EPYC).", "r²SCAN+rVV10 potentials and edges of a bulk crystal in our DFT code (2 atoms): 4 s on 16 vCPUs (AMD EPYC).", "HSE06 band edges of a bulk crystal in our DFT code (2 atoms): 8 s on 16 vCPUs (Intel Xeon).", "r²SCAN+rVV10 relaxation of a slab in our DFT code, 5 runs (48 to 132 atoms): 45 to 430 s each on 16 vCPUs (AMD EPYC).", "r²SCAN+rVV10 single point of a slab in our DFT code, 5 runs (48 to 132 atoms): 49 to 476 s each on 16 vCPUs (AMD EPYC)."]}